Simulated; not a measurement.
{"formula": "ScRh3B4", "space_group": "P6_3/m", "property": "Bader charges", "method": {"name": "r²SCAN, with Bader's analysis of the density", "program": "our DFT code", "known_error": "In our tests on over 100 crystals, our DFT code's and VASP's mean charges of an element differed by 0.01 e in the median, and by about 0.3 e at most, in perchlorates, where our DFT code's match a calculation with all the electrons."}, "notes": ["Sites are numbered by element in the order of the structure's list, and are given only where an element's atoms differ by 0.05 e or more.", "A Bader charge is not an oxidation state: in a salt it's usually smaller, and in an alloy it also counts how the atoms share the space.", "Our own script averages the atoms' charges, and gives any maximum of the density on a bond between two like atoms of a non-metal or metalloid to those atoms.", "Electrons between the atoms, as in an electride, count as an atom's unless the density has a maximum there."], "structure": {"cell": {"a": 7.689, "c": 3.29}, "sites": [["Sc", "2c", "1/3", "2/3", 0.25], ["Rh", "6h", 0.3321, 0.0814, 0.25], ["B", "2b", 0, 0, 0], ["B", "6h", 0.455, 0.408, 0.25]], "relaxed_in": "r²SCAN", "starting_structure": "a guess, made by putting other elements into another crystal's structure, and relaxing or resizing it with learned potentials"}, "values": {"mean_charges_e": {"Sc": 1.67, "Rh": -0.38, "B": -0.13}, "charges_of_unlike_sites_e": {"B1": -0.18, "B2": -0.12}, "mean_basin_volumes_Å3": {"Sc": 9.1, "Rh": 14.9, "B": 7.6}}, "ground_state": {"method": "r²SCAN", "program": "our DFT code", "energy_above_hull_meV_per_atom": 0, "magnetic_order": "none"}, "run_times": {"this_property": ["Our DFT code, r²SCAN single point with Bader charges (16 atoms, 735 k-points): 15 s on 16 vCPUs (AMD EPYC)."]}}